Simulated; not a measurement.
{"material": "Fm-3m LaSb(100) on P4₁2₁2 TeO₂(101)", "family": "metals on semiconductors and insulators", "design": {"substrate": "TeO2", "film": "LaSb", "fit": 1}, "method": "One abrupt interface between two stoichiometric slabs in vacuum, at 0 K, with the film strained to the substrate. Indices are on the axes of each space group's standard setting. Each crystal was relaxed beforehand in r²SCAN+rVV10 in VASP. The learned potential PET-MAD ranked its faces and endings, and with D3 chose the arrangement, and but for magnetic metals and some other magnets set the film's thinning and inner displacements and each slab's far face, which DFT holds as they are. r²SCAN+rVV10 in our DFT code (PAW, 480 eV, dipole correction) relaxed up to 6 Å on each side of the interface, and the same atoms of each slab alone, for up to three pairs of endings. The values are those of the pair with the highest work of separation less the cost of its two cuts, which is the potential's less what the bare slabs gain in DFT. Band edges are those of the unstrained bulk crystals in HSE06, plus any spin–orbit shift from r²SCAN in VASP, lined up by the atoms' potentials in each slab's middle, and followed to the interface along any field there.", "check_against_measurements": {"summary": "The barriers were compared with published measurements on 249 pairs, whatever face was measured and with a pair's two barriers related by its measured gap, and were 0.45 eV off for electrons and 0.53 for holes (root mean square), with the largest misses on wide gaps. Their differences between two substrates under one metal beat predicting none, though for electrons only narrowly without the gaps of over 5 eV, but those between two metals on one substrate didn't: they were 0.44 eV off against 0.38, though 70% of those measured at 0.2 eV or more had the right sign. The works were compared with those of 62 pairs, mostly from liquid drops on ceramics or glass and then raised by 28% (the median by which the solid metals' calculated surface energies exceed their liquids' measured surface tensions), and were 0.76 J/m² too high on average, most of all on nitrides, SiC and diamond, and their differences were worse than predicting none (1.04 against 0.54 J/m²). The dipole is unchecked. Where two metals' barriers were calculated to differ by 0.65 eV or more, the measured difference was typically a third of that, so a ranking of metals is the calculation's, and may not hold in real contacts. The 25 electron barriers that were calculated at 0.6 eV or less, with 1.5 eV or more for holes, were 0.5 eV too low on average. About a fifth of the library was added after this comparison: most of its magnets, ordered alloys and semimetals, every crystal of over 24 atoms, and those with Pr, Nd or a noble gas. Eleven electron barriers with those metals, seven of them Cr's, were then 0.77 eV off, or 0.43 without Cr on BN, which was 2.2 eV too low. Three more were stopped unfinished.", "properties": {"electron barrier": {"bar": "missed, with an error in a change of substrate of 0.63 eV, against a bar of 0.40 and 1.31 for predicting no change", "least_change_taken_as_resolved": "0.65 eV"}, "hole barrier": {"bar": "missed, with an error in a change of substrate of 0.80 eV, against a bar of 0.40 and 1.71 for predicting no change", "least_change_taken_as_resolved": "0.8 eV"}}, "failed": {"a barrier's change between two metals on one substrate": "an error of 0.44 eV, against a bar of 0.40 and 0.38 for predicting no change", "work of separation": "an error in a change of 1.04 J/m², against a bar of 0.45 and 0.54 for predicting no change"}}, "known_limit": "Against measurements of liquid metals on crystals with a gap, this method's works of separation did worse than predicting no change. They are those of ideal, clean faces, and can be many times the measured ones, above all on diamond, SiC and nitrides.", "warnings": ["Nothing tests how far the two crystals would react in time, or whether this interface could be grown. Other faces, endings or oxygen contents can give very different values."], "caution": "Some of these results are doubtful; see the notes after them.", "substrate": {"formula": "TeO2", "space_group": "P4_12_12", "lattice_lengths_A": [4.776, 4.776, 7.6], "face": "(101)", "cells_in_the_ending": 1, "outer_planes_before_relaxing": "TeO₂, TeO at 0.9 Å, O at 1.2 Å, TeO at 1.7 Å", "on_the_relaxed_bare_face": "each element's outermost atom lies at a depth of 0.0 Å for O and 0.1 Å for Te", "hse06_gap_eV": 4.13, "r2scan_rvv10_gap_without_spin_orbit_coupling_eV": 3.46, "spin_orbit_coupling_included": true, "bare_ionisation_energy_eV": 7.07, "bare_electron_affinity_eV": 2.94}, "film": {"formula": "LaSb", "space_group": "Fm-3m", "lattice_lengths_A": [6.539, 6.539, 6.539], "face": "(100)", "cells_in_the_ending": 1, "outer_planes_before_relaxing": "LaSb, LaSb at 3.3 Å", "on_the_relaxed_bare_face": "each element's outermost atom lies at a depth of 0.0 Å for Sb and 0.1 Å for La", "note": "The lattice lengths are the unstrained crystal's, and the bare levels the strained film's.", "bare_work_function_eV": 3.83}, "fit": "2 cells of LaSb(100) on 1 of TeO₂(101), with [011] along [010], in 42.9 Å² and 76 atoms; the film is strained by +3.3% and −2.9% in the plane and +0.2% along its normal", "values": {"electron_barrier_eV": 0.99, "hole_barrier_eV": 3.14, "work_of_separation_J_per_m2": 0.92, "shortest_distance_across_A": 2.42, "interface_dipole_eV": -0.09}, "standard_errors": {}, "definitions": {"electron_barrier_eV": "The substrate's conduction edge less the Fermi level.", "hole_barrier_eV": "The Fermi level less the substrate's valence edge.", "work_of_separation_J_per_m2": "The energy to part the interface into two relaxed slabs, with the film still strained.", "shortest_distance_across_A": "The shortest distance between an atom of the substrate and one of the film.", "interface_dipole_eV": "How far joining raises the film's levels against the substrate's, from where a common vacuum level puts them."}, "search": ["the learned potential PET-MAD, with D3's dispersion, relaxed 32 placings, and has a work of separation of 1.09 J/m² for this one", "TeO₂ ends, before relaxing and in one cell of its face, in TeO₂, TeO at 0.9 Å, O at 1.2 Å, TeO at 1.7 Å", "LaSb ends, before relaxing and in one cell of its face, in LaSb, LaSb at 3.3 Å"], "other_endings": [], "bonding": "shortest distance across 2.42 Å (La–O, the film's atom first); contacts within 1.17 times their covalent radii and 0.7 Å of both atoms' shortest: La–O 7.0 per nm² at 2.42–2.88 Å, La–Te 2.3 per nm² at 3.26 Å", "structure": {"cell_A": [[4.776, 0.0, 0.0], [0.0, 8.976, 0.0], [0.0, 0.0, 44.8]], "symbols": "Te O O O Te O O Te O O O Te Te O O O Te O O Te O O O Te Te O O O Te O O Te O O O Te Te O O O Te O O Te O O O Te Te O O O Te O O Te O O O Te La Sb La Sb La Sb La Sb La Sb La Sb La Sb La Sb", "substrate_atoms": 60, "positions_from_the_learned_potential_A": [[4.73, 7.47, 6.88], [0.72, 5.41, 7.02], [3.87, 0.23, 6.78], [4.03, 2.97, 7.28], [2.68, 1.7, 7.61], [3.37, 6.71, 7.96], [1.03, 8.15, 8.37], [0.17, 4.39, 8.51], [1.56, 3.12, 8.76], [1.62, 5.57, 9.65], [3.11, 1.05, 9.35], [2.27, 7.32, 9.64], [4.69, 1.4, 10.79], [0.66, 7.74, 10.95], [4.13, 3.18, 11.01], [3.63, 5.8, 11.51], [2.5, 4.29, 11.81], [3.54, 0.51, 12.02], [1.16, 1.86, 12.44], [0.11, 7.05, 12.64], [1.23, 5.57, 12.93], [1.73, 8.14, 13.45], [3.04, 3.69, 13.52], [2.28, 0.96, 13.65], [4.67, 3.95, 14.85], [0.66, 1.22, 14.98], [4.12, 5.74, 15.05], [3.62, 8.32, 15.57], [2.5, 6.83, 15.86], [3.54, 3.05, 16.06], [1.16, 4.4, 16.48], [0.11, 0.62, 16.68], [1.23, 8.11, 16.97], [1.73, 1.71, 17.49], [3.04, 6.23, 17.56], [2.28, 3.5, 17.7], [4.67, 6.49, 18.89], [0.66, 3.76, 19.03], [4.12, 8.29, 19.09], [3.62, 1.88, 19.61], [2.5, 0.4, 19.9], [3.54, 5.59, 20.11], [1.16, 6.94, 20.52], [0.1, 3.19, 20.74], [1.22, 1.68, 21.07], [1.75, 4.28, 21.56], [3.0, 8.73, 21.62], [2.32, 6.07, 21.75], [4.7, 0.11, 22.84], [0.92, 6.35, 23.31], [4.02, 1.87, 22.99], [3.88, 4.4, 23.82], [2.56, 3.06, 23.93], [3.65, 8.26, 24.26], [1.24, 0.7, 24.3], [0.32, 5.75, 25.04], [1.53, 4.28, 25.41], [1.76, 7.04, 25.86], [3.07, 2.19, 25.58], [2.41, 0.01, 25.65], [4.6, 0.61, 37.86], [2.21, 2.85, 38.02], [2.21, 2.85, 34.73], [4.59, 0.6, 34.7], [4.6, 0.65, 31.41], [2.2, 2.85, 31.44], [2.17, 3.03, 27.67], [4.68, 0.62, 28.13], [4.6, 5.1, 37.86], [2.21, 7.34, 38.02], [2.21, 7.34, 34.73], [4.59, 5.09, 34.7], [4.59, 5.07, 31.48], [2.2, 7.35, 31.54], [2.16, 7.28, 28.31], [4.53, 5.11, 28.29]], "relaxed_positions_A": [[4.73, 7.47, 6.88], [0.72, 5.41, 7.02], [3.87, 0.23, 6.78], [4.03, 2.97, 7.28], [2.68, 1.7, 7.61], [3.37, 6.71, 7.96], [1.03, 8.15, 8.37], [0.17, 4.39, 8.51], [1.56, 3.12, 8.76], [1.62, 5.57, 9.65], [3.11, 1.05, 9.35], [2.27, 7.32, 9.64], [4.69, 1.4, 10.79], [0.66, 7.74, 10.95], [4.13, 3.18, 11.01], [3.63, 5.8, 11.51], [2.5, 4.29, 11.81], [3.54, 0.51, 12.02], [1.16, 1.86, 12.44], [0.11, 7.05, 12.64], [1.23, 5.57, 12.93], [1.73, 8.14, 13.45], [3.04, 3.69, 13.52], [2.28, 0.96, 13.65], [4.67, 3.95, 14.85], [0.66, 1.22, 14.98], [4.12, 5.74, 15.05], [3.62, 8.32, 15.57], [2.5, 6.83, 15.86], [3.54, 3.05, 16.06], [1.16, 4.4, 16.48], [0.11, 0.62, 16.68], [1.23, 8.11, 16.97], [1.73, 1.71, 17.49], [3.04, 6.23, 17.56], [2.28, 3.5, 17.7], [4.67, 6.49, 18.89], [0.66, 3.76, 19.03], [4.12, 8.29, 19.09], [3.62, 1.88, 19.61], [2.5, 0.4, 19.9], [3.54, 5.59, 20.11], [1.16, 6.94, 20.52], [0.11, 3.18, 20.74], [1.22, 1.68, 21.04], [1.74, 4.27, 21.55], [2.99, 8.73, 21.61], [2.3, 6.06, 21.76], [4.68, 0.09, 22.83], [0.9, 6.32, 23.28], [4.03, 1.85, 23.01], [3.89, 4.37, 23.86], [2.57, 3.03, 23.99], [3.6, 8.2, 24.17], [1.19, 0.63, 24.33], [0.3, 5.72, 25.03], [1.54, 4.29, 25.37], [1.8, 7.0, 25.86], [3.05, 2.19, 25.62], [2.38, -0.1, 25.62], [4.7, 0.54, 37.89], [2.31, 2.78, 38.04], [2.32, 2.78, 34.76], [4.7, 0.53, 34.73], [4.71, 0.57, 31.44], [2.32, 2.78, 31.38], [2.26, 2.92, 27.8], [4.76, 0.53, 28.14], [4.7, 5.03, 37.89], [2.31, 7.27, 38.04], [2.32, 7.27, 34.76], [4.7, 5.02, 34.73], [4.7, 4.99, 31.49], [2.31, 7.27, 31.56], [2.23, 7.19, 28.4], [4.62, 5.04, 28.26]], "largest_force_eV_per_A": 0.055}, "notes_on_the_results": {"warnings": ["LaSb has few states at its Fermi level, which its faces, strain or doping can therefore move, and it's calculated without spin–orbit coupling."]}, "run_times": ["structure search with the learned potential PET-MAD and D3 (76 atoms): 263 s on 16 vCPUs (AMD EPYC).", "r²SCAN+rVV10 potentials and edges of a bulk crystal in our DFT code (12 atoms): 5 s on 16 vCPUs (AMD EPYC).", "HSE06 band edges of a bulk crystal in our DFT code (12 atoms): 10 s on 16 vCPUs (AMD EPYC).", "r²SCAN+rVV10 relaxation of a slab in our DFT code, 3 runs (16 to 76 atoms): 50 to 366 s each on 16 vCPUs (Intel Xeon).", "r²SCAN+rVV10 single point of a slab in our DFT code (76 atoms): 146 s on 60 vCPUs (AMD EPYC).", "r²SCAN+rVV10 single point of a slab in our DFT code, 2 runs (16 to 60 atoms): 92 to 234 s each on 16 vCPUs (Intel Xeon)."]}